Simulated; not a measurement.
{"material": "Cmcm Al₂TiO₅(010) on F-43m ZnSe(110)", "family": "junctions of semiconductors and insulators", "design": {"substrate": "ZnSe", "film": "Al2TiO5", "fit": 1}, "method": "One abrupt interface between two stoichiometric slabs in vacuum, at 0 K, with the film strained to the substrate. Each crystal was relaxed beforehand in r²SCAN+rVV10 in VASP. The learned potential PET-MAD ranked its faces and endings, and with D3 chose the arrangement, and but for a ferromagnet set the film's thinning and inner displacements and each slab's far face, which DFT holds as they are. r²SCAN+rVV10 in our DFT code (PAW, 480 eV, dipole correction) relaxed up to 6 Å on each side of the interface, and the same atoms of each slab alone, for up to three pairs of endings. The values are those of the pair with the highest work of separation less what its two cuts cost in the potential. Band edges are those of the unstrained bulk crystals in HSE06, plus any spin–orbit shift from r²SCAN in VASP, lined up by the atoms' potentials in each slab's middle, and followed to the interface along any field there.", "check_against_measurements": {"summary": "The valence offsets were compared with published measurements on 103 pairs, whatever face was measured, and the conduction offsets on 40, many of them derived from measured gaps. They were 0.91 and 0.93 eV off (root mean square). Half of the valence offsets were within 0.38 eV, but 19 missed by over 1 eV, and the worst by 3.9 eV. Sorted afterwards, those with a face that is said to be made neutral by a partly filled plane, or with a warning of a field, did no better than predicting no change, and those with a gap of over 6 eV were about 1.2 eV off. The work and the dipole are unchecked. About a fifth of the library was added after this comparison: most of its magnets, ordered alloys and semimetals, every crystal of over 24 atoms, and those with Pr, Nd or a noble gas.", "properties": {"valence offset": {"bar": "missed, with a mean error in a change of 0.92 eV, against a bar of 0.35 and 1.76 for predicting no change", "least_change_taken_as_resolved": "0.95 eV"}, "conduction offset": {"bar": "missed, with a mean error in a change of 0.70 eV, against a bar of 0.35 and 1.42 for predicting no change", "least_change_taken_as_resolved": "0.95 eV"}}}, "known_limit": "Our DFT code often warns that a k-mesh, which is shifted off Γ, lacks the crystal's symmetry. For 107 bulk crystals with that warning, the HSE06 gaps were within 0.1 eV of VASP's. Its effect on the slabs is untested.", "warnings": ["Nothing tests whether the two crystals would react, or whether this interface could be grown. Other faces, endings or oxygen contents can give very different values."], "substrate": {"formula": "ZnSe", "space_group": "F-43m", "lattice_lengths_A": [5.645, 5.645, 5.645], "face": "(110)", "cells_in_the_ending": 1, "outer_planes_before_relaxing": "ZnSe, ZnSe at 2.0 Å", "hse06_gap_eV": 2.34, "spin_orbit_coupling_included": true, "bare_ionisation_energy_eV": 6.18, "bare_electron_affinity_eV": 3.84}, "film": {"formula": "Al2TiO5", "space_group": "Cmcm", "lattice_lengths_A": [3.59, 9.327, 9.641], "face": "(010)", "cells_in_the_ending": 1, "outer_planes_before_relaxing": "O₂, Al₂ at 0.9 Å, TiO₂ at 1.3 Å, O₂ at 1.9 Å", "hse06_gap_eV": 4.72, "spin_orbit_coupling_included": false, "bare_ionisation_energy_eV": 9.21, "bare_electron_affinity_eV": 4.49}, "fit": "2 cells of Al₂TiO₅(010) on 3 of ZnSe(110), with [100] along [1-1-2], in 67.6 Å² and 188 atoms; the film is strained by +1.4% and −3.7% in the plane and +1.4% along its normal", "values": {"valence_offset_eV": -2.7, "conduction_offset_eV": -0.32, "work_of_separation_J_per_m2": 0.37, "shortest_distance_across_A": 2.09, "interface_dipole_eV": 0.33, "alignment": "staggered (type II), with the lower conduction edge in Al₂TiO₅ and the higher valence edge in ZnSe"}, "standard_errors": {}, "definitions": {"valence_offset_eV": "The film's valence edge less the substrate's.", "conduction_offset_eV": "The film's conduction edge less the substrate's.", "work_of_separation_J_per_m2": "The energy to part the interface into two relaxed slabs, with the film still strained.", "shortest_distance_across_A": "The shortest distance between an atom of the substrate and one of the film.", "interface_dipole_eV": "How far joining raises the film's levels against the substrate's, from where a common vacuum level puts them."}, "search": ["the learned potential PET-MAD, with D3's dispersion, relaxed 32 placings, and has a work of separation of 0.46 J/m² for this one", "ZnSe ends, before relaxing and in one cell of its face, in ZnSe, ZnSe at 2.0 Å", "Al₂TiO₅ ends, before relaxing and in one cell of its face, in O₂, Al₂ at 0.9 Å, TiO₂ at 1.3 Å, O₂ at 1.9 Å"], "other_endings": [], "bonding": "shortest distance across 2.09 Å (O–Zn, the film's atom first); contacts within 1.17 times their covalent radii and 0.7 Å of both atoms' shortest: O–Zn 3.0 per nm² at 2.09–2.14 Å, Al–Se 3.0 per nm² at 2.59–2.81 Å", "structure": {"cell_A": [[3.991, 5.645, 0.0], [-7.983, 5.645, 0.0], [0.0, 0.0, 51.2]], "symbols": "Zn Se Zn Se Zn Se Zn Se Zn Se Zn Se Zn Se Zn Se Zn Se Zn Se Zn Se Zn Se Zn Se Zn Se Zn Se Zn Se Zn Se Zn Se Zn Se Zn Se Zn Se Zn Se Zn Se Zn Se Zn Se Zn Se Zn Se Zn Se Zn Se Zn Se O O Al Al Ti O O O O O O Ti Al Al O O O O Al Al Ti O O O O O O Ti Al Al O O O O Al Al Ti O O O O O O Ti Al Al O O O O Al Al Ti O O O O O O Ti Al Al O O O O Al Al Ti O O O O O O Ti Al Al O O O O Al Al Ti O O O O O O Ti Al Al O O O O Al Al Ti O O O O O O Ti Al Al O O O O Al Al Ti O O O O O O Ti Al Al O O", "substrate_atoms": 60, "positions_from_the_learned_potential_A": [[-2.0, 8.88, 7.21], [-3.99, 4.36, 6.58], [-3.99, 5.63, 8.65], [-2.0, 7.05, 8.75], [-1.99, 8.48, 10.75], [-3.99, 9.9, 10.71], [-3.99, 5.64, 12.72], [-2.0, 7.06, 12.72], [-2.0, 8.47, 14.72], [-3.99, 9.88, 14.72], [-3.99, 5.64, 16.71], [-2.0, 7.06, 16.71], [-2.0, 8.47, 18.71], [-3.99, 9.88, 18.71], [-4.02, 5.73, 20.64], [-1.98, 7.07, 20.72], [-2.02, 8.55, 22.72], [-4.09, 9.81, 22.77], [-3.83, 5.87, 24.16], [-2.06, 7.3, 24.79], [1.99, 3.24, 7.21], [-3.99, 10.0, 6.58], [-3.99, 11.28, 8.65], [-5.99, 7.05, 8.75], [2.0, 2.83, 10.75], [0.0, 4.25, 10.71], [0.0, 0.0, 12.72], [-5.99, 7.06, 12.72], [2.0, 2.82, 14.72], [0.0, 4.23, 14.72], [0.0, 0.0, 16.71], [-5.99, 7.06, 16.71], [2.0, 2.82, 18.71], [0.0, 4.23, 18.71], [-4.0, 11.22, 20.76], [-6.05, 7.08, 20.76], [-6.04, 8.32, 22.94], [0.08, 4.3, 22.78], [3.62, 5.7, 24.69], [-5.97, 6.63, 24.78], [-2.0, 3.24, 7.21], [-0.0, 4.36, 6.58], [0.0, 5.63, 8.65], [2.0, 7.05, 8.75], [-1.99, 2.83, 10.75], [-3.99, 4.25, 10.71], [0.0, 5.64, 12.72], [-2.0, 1.41, 12.72], [-2.0, 2.82, 14.72], [-3.99, 4.23, 14.72], [0.0, 5.64, 16.71], [2.0, 7.06, 16.71], [-2.0, 2.82, 18.71], [-3.99, 4.23, 18.71], [0.03, 5.63, 20.73], [2.03, 7.02, 20.6], [-1.86, 2.88, 22.47], [-3.93, 4.19, 22.52], [0.04, 6.08, 24.48], [-1.98, 1.73, 24.46], [-3.45, 5.05, 44.61], [-5.77, 6.69, 44.62], [1.04, 1.88, 43.59], [-2.28, 4.22, 43.58], [-2.62, 8.69, 43.58], [-2.98, 2.6, 43.42], [-0.27, 0.69, 43.43], [1.37, 5.88, 42.77], [-5.61, 4.46, 42.58], [-3.11, 4.81, 42.04], [-6.12, 6.94, 42.05], [-1.62, 1.64, 42.0], [-7.07, 5.49, 41.58], [-4.15, 3.43, 41.58], [-2.72, 2.41, 40.75], [-0.52, 0.86, 40.75], [-4.56, 3.72, 39.86], [-6.66, 5.2, 39.86], [-0.06, 0.54, 39.0], [-3.18, 2.74, 39.0], [-5.61, 4.46, 38.58], [-0.08, 6.9, 38.51], [2.82, 4.85, 38.51], [-1.62, 1.64, 38.09], [-2.62, 8.69, 37.78], [-4.16, 3.43, 37.36], [-7.06, 5.49, 37.36], [1.37, 5.87, 37.3], [-4.18, 9.8, 36.87], [-1.06, 7.59, 36.87], [0.3, 6.6, 35.99], [2.45, 5.15, 35.99], [-3.53, 5.15, 35.16], [-5.69, 6.6, 35.15], [0.94, 1.95, 34.27], [-2.18, 4.15, 34.27], [-2.62, 8.69, 33.85], [-3.07, 2.66, 33.79], [-0.17, 0.61, 33.78], [1.37, 5.87, 33.36], [-5.61, 4.46, 33.06], [-3.16, 4.84, 32.63], [-6.06, 6.9, 32.63], [-1.62, 1.64, 32.57], [-7.17, 5.56, 32.14], [-4.05, 3.36, 32.14], [-2.68, 2.37, 31.28], [-0.56, 0.89, 31.26], [-4.53, 3.63, 30.37], [-6.68, 5.25, 30.39], [-0.08, 0.6, 29.55], [-3.1, 2.65, 29.58], [-5.61, 4.46, 29.15], [-0.05, 6.9, 29.03], [2.88, 4.82, 29.06], [-1.63, 1.64, 28.49], [-4.45, 5.74, 28.42], [-4.28, 3.41, 27.66], [-6.96, 5.52, 27.76], [1.51, 5.76, 27.67], [-4.14, 9.78, 27.62], [-0.87, 7.41, 27.42], [0.24, 6.3, 26.53], [2.75, 5.01, 26.47], [-1.45, 7.87, 44.61], [-3.78, 9.52, 44.62], [3.03, 4.7, 43.59], [-0.28, 7.04, 43.58], [-4.61, 5.87, 43.58], [-0.98, 5.42, 43.42], [1.73, 3.51, 43.43], [-0.63, 3.06, 42.77], [-3.61, 7.28, 42.58], [-1.11, 7.63, 42.04], [-4.13, 9.76, 42.05], [0.38, 4.46, 42.0], [-5.07, 8.31, 41.58], [-2.16, 6.25, 41.58], [-0.72, 5.24, 40.75], [1.48, 3.68, 40.75], [-2.56, 6.54, 39.86], [-4.67, 8.03, 39.86], [1.94, 3.36, 39.0], [-1.18, 5.56, 39.0], [-3.61, 7.28, 38.58], [-2.07, 4.07, 38.51], [0.83, 2.03, 38.51], [0.37, 4.46, 38.09], [-4.61, 5.87, 37.78], [-2.16, 6.26, 37.36], [-5.07, 8.31, 37.36], [-0.62, 3.05, 37.3], [-6.17, 6.98, 36.87], [-3.05, 4.77, 36.87], [-1.7, 3.77, 35.99], [0.46, 2.32, 35.99], [-1.54, 7.97, 35.16], [-3.69, 9.42, 35.15], [2.94, 4.77, 34.27], [-0.19, 6.98, 34.27], [-4.61, 5.87, 33.85], [-1.07, 5.49, 33.79], [1.83, 3.44, 33.78], [-0.62, 3.05, 33.36], [-3.61, 7.28, 33.06], [-1.16, 7.67, 32.63], [-4.07, 9.72, 32.63], [0.38, 4.46, 32.57], [-5.18, 8.39, 32.14], [-2.05, 6.18, 32.14], [-0.68, 5.22, 31.27], [1.43, 3.72, 31.28], [-2.51, 6.56, 30.42], [-4.74, 8.04, 30.39], [1.83, 3.39, 29.57], [-1.13, 5.56, 29.56], [-3.63, 7.28, 29.16], [-2.13, 4.1, 29.12], [0.83, 2.03, 29.02], [0.4, 4.47, 28.6], [-2.77, 8.8, 28.41], [-2.19, 6.34, 27.89], [-5.01, 8.21, 27.75], [-0.75, 3.19, 27.62], [-6.39, 7.18, 27.32], [-3.06, 4.76, 27.65], [-1.86, 4.08, 26.55], [0.39, 2.51, 26.49]], "relaxed_positions_A": [[-2.0, 8.88, 7.21], [-3.99, 4.36, 6.58], [-3.99, 5.63, 8.65], [-2.0, 7.05, 8.75], [-1.99, 8.48, 10.75], [-3.99, 9.9, 10.71], [-3.99, 5.64, 12.72], [-2.0, 7.06, 12.72], [-2.0, 8.47, 14.72], [-3.99, 9.88, 14.72], [-3.99, 5.64, 16.71], [-2.0, 7.06, 16.71], [-2.0, 8.47, 18.71], [-3.99, 9.88, 18.71], [-4.01, 5.74, 20.62], [-1.97, 7.08, 20.74], [-1.99, 8.58, 22.7], [-4.09, 9.8, 22.76], [-3.79, 5.86, 24.2], [-2.04, 7.35, 24.82], [1.99, 3.24, 7.21], [-3.99, 10.0, 6.58], [-3.99, 11.28, 8.65], [-5.99, 7.05, 8.75], [2.0, 2.83, 10.75], [0.0, 4.25, 10.71], [0.0, 0.0, 12.72], [-5.99, 7.06, 12.72], [2.0, 2.82, 14.72], [0.0, 4.23, 14.72], [0.0, 0.0, 16.71], [-5.99, 7.06, 16.71], [2.0, 2.82, 18.71], [0.0, 4.23, 18.71], [-4.0, 11.22, 20.75], [-6.04, 7.07, 20.77], [-6.04, 8.31, 22.94], [0.08, 4.3, 22.78], [3.61, 5.69, 24.65], [-5.95, 6.6, 24.82], [-2.0, 3.24, 7.21], [-0.0, 4.36, 6.58], [0.0, 5.63, 8.65], [2.0, 7.05, 8.75], [-1.99, 2.83, 10.75], [-3.99, 4.25, 10.71], [0.0, 5.64, 12.72], [-2.0, 1.41, 12.72], [-2.0, 2.82, 14.72], [-3.99, 4.23, 14.72], [0.0, 5.64, 16.71], [2.0, 7.06, 16.71], [-2.0, 2.82, 18.71], [-3.99, 4.23, 18.71], [0.03, 5.63, 20.73], [2.03, 7.02, 20.61], [-1.85, 2.88, 22.47], [-3.91, 4.21, 22.52], [0.04, 6.09, 24.46], [-1.97, 1.74, 24.49], [-3.45, 5.04, 44.61], [-5.78, 6.68, 44.61], [1.03, 1.86, 43.58], [-2.28, 4.2, 43.57], [-2.62, 8.68, 43.58], [-2.98, 2.58, 43.41], [-0.27, 0.67, 43.43], [1.36, 5.86, 42.77], [-5.61, 4.45, 42.57], [-3.11, 4.79, 42.03], [-6.13, 6.92, 42.04], [-1.62, 1.62, 41.99], [-7.07, 5.48, 41.57], [-4.16, 3.41, 41.57], [-2.72, 2.4, 40.74], [-0.52, 0.85, 40.75], [-4.56, 3.7, 39.85], [-6.67, 5.19, 39.85], [-0.06, 0.52, 39.0], [-3.18, 2.73, 39.0], [-5.61, 4.44, 38.57], [-0.08, 6.88, 38.51], [2.82, 4.83, 38.51], [-1.63, 1.63, 38.08], [-2.62, 8.68, 37.78], [-4.16, 3.42, 37.36], [-7.06, 5.47, 37.36], [1.37, 5.86, 37.29], [-4.18, 9.78, 36.87], [-1.06, 7.58, 36.87], [0.29, 6.58, 35.99], [2.45, 5.13, 35.99], [-3.54, 5.14, 35.15], [-5.69, 6.58, 35.15], [0.94, 1.93, 34.27], [-2.19, 4.14, 34.27], [-2.62, 8.68, 33.85], [-3.07, 2.65, 33.78], [-0.17, 0.6, 33.78], [1.37, 5.86, 33.36], [-5.61, 4.45, 33.05], [-3.16, 4.83, 32.63], [-6.07, 6.88, 32.63], [-1.62, 1.63, 32.56], [-7.18, 5.55, 32.14], [-4.05, 3.34, 32.14], [-2.68, 2.36, 31.28], [-0.56, 0.88, 31.26], [-4.55, 3.63, 30.39], [-6.67, 5.24, 30.41], [-0.06, 0.58, 29.54], [-3.11, 2.64, 29.56], [-5.61, 4.44, 29.13], [-0.07, 6.89, 29.03], [2.89, 4.8, 29.08], [-1.65, 1.63, 28.51], [-4.47, 5.74, 28.4], [-4.28, 3.39, 27.69], [-6.97, 5.52, 27.8], [1.5, 5.75, 27.67], [-4.16, 9.78, 27.61], [-0.89, 7.4, 27.39], [0.23, 6.29, 26.54], [2.73, 5.0, 26.48], [-1.46, 7.86, 44.61], [-3.78, 9.5, 44.61], [3.03, 4.69, 43.58], [-0.28, 7.03, 43.57], [-4.62, 5.86, 43.58], [-0.99, 5.41, 43.41], [1.72, 3.49, 43.43], [-0.63, 3.04, 42.77], [-3.62, 7.27, 42.57], [-1.12, 7.61, 42.03], [-4.13, 9.75, 42.04], [0.37, 4.45, 41.99], [-5.08, 8.3, 41.57], [-2.16, 6.24, 41.57], [-0.73, 5.22, 40.74], [1.47, 3.67, 40.75], [-2.57, 6.52, 39.85], [-4.67, 8.01, 39.85], [1.93, 3.34, 39.0], [-1.19, 5.55, 39.0], [-3.62, 7.27, 38.57], [-2.08, 4.06, 38.51], [0.82, 2.01, 38.51], [0.37, 4.45, 38.08], [-4.62, 5.86, 37.78], [-2.17, 6.24, 37.36], [-5.07, 8.29, 37.36], [-0.63, 3.04, 37.29], [-6.18, 6.96, 36.87], [-3.06, 4.75, 36.87], [-1.7, 3.76, 35.99], [0.45, 2.31, 35.99], [-1.54, 7.96, 35.15], [-3.7, 9.41, 35.15], [2.93, 4.75, 34.27], [-0.19, 6.96, 34.27], [-4.62, 5.86, 33.85], [-1.08, 5.47, 33.78], [1.82, 3.42, 33.78], [-0.63, 3.04, 33.36], [-3.62, 7.27, 33.05], [-1.17, 7.65, 32.63], [-4.07, 9.7, 32.63], [0.37, 4.45, 32.56], [-5.18, 8.37, 32.14], [-2.06, 6.17, 32.14], [-0.68, 5.21, 31.27], [1.43, 3.71, 31.28], [-2.53, 6.55, 30.43], [-4.74, 8.02, 30.4], [1.84, 3.37, 29.55], [-1.15, 5.56, 29.56], [-3.64, 7.27, 29.14], [-2.16, 4.1, 29.13], [0.83, 2.01, 29.03], [0.4, 4.46, 28.63], [-2.76, 8.79, 28.39], [-2.2, 6.33, 27.9], [-5.03, 8.21, 27.79], [-0.75, 3.17, 27.62], [-6.39, 7.15, 27.3], [-3.07, 4.75, 27.64], [-1.86, 4.07, 26.56], [0.39, 2.52, 26.5]], "largest_force_eV_per_A": 0.073}, "run_times": ["structure search with the learned potential PET-MAD and D3 (188 atoms): 445 s on 16 vCPUs (AMD EPYC).", "r²SCAN+rVV10 potentials and edges of a bulk crystal in our DFT code, 2 runs (2 to 16 atoms): 5 to 7 s each on 16 vCPUs (AMD EPYC, Intel Xeon).", "HSE06 band edges of a bulk crystal in our DFT code, 2 runs (2 to 16 atoms): 6 to 11 s each on 16 vCPUs (AMD EPYC).", "r²SCAN+rVV10 relaxation of a slab in our DFT code, 3 runs (60 to 188 atoms): 22 to 327 s each on 16 vCPUs (AMD EPYC).", "r²SCAN+rVV10 single point of a slab in our DFT code, 3 runs (60 to 188 atoms): 51 to 161 s each on 16 vCPUs (AMD EPYC)."]}